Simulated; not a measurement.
{"material": "Cmc2₁ Si₂N₂O(010) on Pnnm CaBr₂(110)", "family": "junctions of semiconductors and insulators", "design": {"substrate": "CaBr2", "film": "Si2N2O", "fit": 1}, "method": "One abrupt interface between two stoichiometric slabs in vacuum, at 0 K, with the film strained to the substrate. Indices are on the axes of each space group's standard setting. Each crystal was relaxed beforehand in r²SCAN+rVV10 in VASP. The learned potential PET-MAD ranked its faces and endings, and with D3 chose the arrangement, and but for magnetic metals and some other magnets set the film's thinning and inner displacements and each slab's far face, which DFT holds as they are. r²SCAN+rVV10 in our DFT code (PAW, 480 eV, dipole correction) relaxed up to 6 Å on each side of the interface, and the same atoms of each slab alone, for up to three pairs of endings. The values are those of the pair with the highest work of separation less the cost of its two cuts, which is the potential's less what the bare slabs gain in DFT. Band edges are those of the unstrained bulk crystals in HSE06, plus any spin–orbit shift from r²SCAN in VASP, lined up by the atoms' potentials in each slab's middle, and followed to the interface along any field there.", "check_against_measurements": {"summary": "The valence offsets were compared with published measurements on 103 pairs, whatever face was measured, and the conduction offsets on 40, many of them derived from measured gaps. They were 0.91 and 0.93 eV off (root mean square). Half of the valence offsets were within 0.38 eV, but 19 missed by over 1 eV, and the worst by 3.9 eV. Sorted afterwards, those with a face that is said to be made neutral by a partly filled plane, or with a warning of a field, did no better than predicting no change, and those with a gap of over 6 eV were about 1.2 eV off. The work and the dipole are unchecked. About a fifth of the library was added after this comparison: most of its magnets, ordered alloys and semimetals, every crystal of over 24 atoms, and those with Pr, Nd or a noble gas.", "properties": {"valence offset": {"bar": "missed, with a mean error in a change of 0.92 eV, against a bar of 0.35 and 1.76 for predicting no change", "least_change_taken_as_resolved": "0.95 eV"}, "conduction offset": {"bar": "missed, with a mean error in a change of 0.70 eV, against a bar of 0.35 and 1.42 for predicting no change", "least_change_taken_as_resolved": "0.95 eV"}}}, "warnings": ["Nothing tests how far the two crystals would react in time, or whether this interface could be grown. Other faces, endings or oxygen contents can give very different values."], "caution": "Some of these results are doubtful; see the notes after them.", "substrate": {"formula": "CaBr2", "space_group": "Pnnm", "lattice_lengths_A": [6.596, 6.896, 4.333], "face": "(110)", "cells_in_the_ending": 1, "outer_planes_before_relaxing": "Br, Ca₂Br at 1.8 Å, Br at 2.1 Å", "on_the_relaxed_bare_face": "each element's outermost atom lies at a depth of 0.0 Å for Br and 1.7 Å for Ca", "hse06_gap_eV": 5.89, "r2scan_rvv10_gap_without_spin_orbit_coupling_eV": 5.06, "spin_orbit_coupling_included": true, "bare_ionisation_energy_eV": 8.13, "bare_electron_affinity_eV": 2.25}, "film": {"formula": "Si2N2O", "space_group": "Cmc2_1", "lattice_lengths_A": [8.874, 5.489, 4.849], "face": "(010)", "cells_in_the_ending": 1, "outer_planes_before_relaxing": "Si₂N₂, O at 0.5 Å, O at 0.9 Å, Si₂N₂ at 1.3 Å", "on_the_relaxed_bare_face": "each element's outermost atom lies at a depth of 0.0 Å for O, 0.1 Å for N and 0.5 Å for Si", "note": "The lattice lengths are the unstrained crystal's, and the bare levels the strained film's.", "hse06_gap_eV": 6.65, "r2scan_rvv10_gap_without_spin_orbit_coupling_eV": 5.54, "spin_orbit_coupling_included": false, "bare_ionisation_energy_eV": 7.82, "bare_electron_affinity_eV": 1.17}, "fit": "2 cells of Si₂N₂O(010) on 2 of CaBr₂(110), with [100] along [001], in 82.7 Å² and 188 atoms; the film is strained by −1.6% and −2.4% in the plane and +0.9% along its normal", "values": {"valence_offset_eV": -0.68, "conduction_offset_eV": 0.08, "work_of_separation_J_per_m2": 0.84, "shortest_distance_across_A": 2.28, "interface_dipole_eV": -0.99, "alignment": "between types I and II, as the two conduction edges are nearly level"}, "standard_errors": {}, "definitions": {"valence_offset_eV": "The film's valence edge less the substrate's.", "conduction_offset_eV": "The film's conduction edge less the substrate's.", "work_of_separation_J_per_m2": "The energy to part the interface into two relaxed slabs, with the film still strained.", "shortest_distance_across_A": "The shortest distance between an atom of the substrate and one of the film.", "interface_dipole_eV": "How far joining raises the film's levels against the substrate's, from where a common vacuum level puts them."}, "search": ["the learned potential PET-MAD, with D3's dispersion, relaxed 32 placings of 2 pairs of endings, and has a work of separation of 0.85 J/m² for this one", "CaBr₂ ends, before relaxing and in one cell of its face, in Br, Ca₂Br at 1.8 Å, Br at 2.1 Å", "Si₂N₂O ends, before relaxing and in one cell of its face, in Si₂N₂, O at 0.5 Å, O at 0.9 Å, Si₂N₂ at 1.3 Å"], "other_endings": ["in the same DFT with Si₂N₂O ending in O, Si₂N₂ at 0.4 Å, Si₂N₂ at 1.9 Å, O at 2.3 Å, which ranks 0.05 J/m² behind: valence offset +0.02 eV, conduction offset +0.78 eV, dipole −0.74 eV and work of separation 1.08 J/m², with a bare ionisation energy of 7.37 eV for Si₂N₂O and Si–Br nearest across (its joined cell's furthest atom, of Ca, moved 2.53 Å; less sure, for a rearranged joined cell and the start of a reaction or of mixing)"], "bonding": "shortest distance across 2.28 Å (Si–Br, the film's atom first); contacts within 1.17 times their covalent radii and 0.7 Å of both atoms' shortest: Si–Br 3.6 per nm² at 2.28–2.38 Å, N–Ca 4.8 per nm² at 2.47–2.53 Å, O–Ca 1.2 per nm² at 2.76 Å", "structure": {"cell_A": [[8.666, 0.0, 0.0], [0.0, 9.543, 0.0], [0.0, 0.0, 50.4]], "symbols": "Br Br Ca Ca Br Br Br Br Ca Ca Br Br Br Br Ca Ca Br Br Br Br Ca Ca Br Br Br Br Ca Ca Br Br Br Br Ca Ca Br Br Br Br Ca Ca Br Br Br Br Ca Ca Br Br N N Si Si O O Si Si N N N N Si Si O O Si Si N N N N Si Si O O Si Si N N N N Si Si O O Si Si N N N N Si Si O O Si Si N N N N Si Si O O Si Si N N N N Si Si O O Si Si N N N N Si Si O O Si Si N N N N Si Si O O Si Si N N N N Si Si O O Si Si N N N N Si Si O O Si Si N N N N Si Si O O Si Si N N N N Si Si O O Si Si N N N N Si Si O O Si Si N N", "substrate_atoms": 48, "positions_from_the_learned_potential_A": [[8.66, 9.34, 6.92], [2.17, 5.94, 8.15], [0.0, 4.18, 8.89], [2.16, 8.95, 8.66], [2.17, 2.34, 9.21], [8.67, 8.63, 10.65], [8.67, 4.7, 11.65], [2.17, 1.47, 13.26], [0.0, 9.12, 13.51], [2.17, 4.35, 13.51], [2.17, 7.22, 13.75], [0.0, 4.19, 15.41], [0.0, 9.49, 16.37], [2.17, 6.45, 18.03], [0.0, 4.56, 18.27], [2.17, 9.33, 18.27], [2.17, 2.67, 18.52], [0.02, 8.82, 20.09], [0.04, 5.15, 21.24], [1.98, 1.71, 21.94], [0.06, 0.21, 23.61], [2.25, 4.47, 22.99], [2.44, 7.67, 23.31], [8.52, 3.12, 24.23], [4.33, 9.34, 6.92], [6.5, 5.94, 8.15], [4.33, 4.18, 8.89], [6.5, 8.95, 8.66], [6.5, 2.34, 9.21], [4.33, 8.63, 10.65], [4.33, 4.7, 11.65], [6.5, 1.47, 13.26], [4.33, 9.12, 13.51], [6.5, 4.35, 13.51], [6.5, 7.22, 13.75], [4.33, 4.19, 15.41], [4.33, 9.49, 16.37], [6.5, 6.45, 18.03], [4.33, 4.56, 18.27], [6.5, 9.33, 18.27], [6.5, 2.67, 18.52], [4.32, 8.93, 20.19], [4.29, 5.22, 21.1], [6.7, 1.67, 21.84], [4.38, 0.55, 22.91], [6.42, 4.57, 22.89], [6.36, 7.72, 23.28], [4.4, 3.05, 24.12], [6.2, 3.02, 43.32], [2.62, 3.02, 43.33], [5.82, 4.54, 43.01], [3.01, 4.53, 43.01], [4.41, 0.41, 43.48], [0.08, 2.42, 42.46], [7.16, 2.34, 42.14], [1.67, 2.34, 42.14], [6.69, 0.69, 41.92], [2.13, 0.69, 41.92], [1.9, 3.04, 40.55], [6.93, 3.04, 40.54], [1.63, 4.71, 40.43], [7.2, 4.71, 40.43], [0.08, 0.32, 40.19], [4.41, 2.62, 39.71], [2.86, 2.33, 39.32], [5.96, 2.33, 39.32], [2.54, 0.66, 39.16], [6.29, 0.66, 39.16], [6.26, 3.04, 37.78], [2.56, 3.04, 37.78], [5.95, 4.71, 37.64], [2.88, 4.71, 37.64], [4.41, 0.25, 37.25], [0.08, 2.63, 36.94], [7.21, 2.33, 36.54], [1.61, 2.33, 36.54], [6.89, 0.66, 36.4], [1.93, 0.66, 36.4], [1.93, 3.04, 35.01], [6.89, 3.04, 35.01], [1.61, 4.71, 34.87], [7.21, 4.71, 34.87], [0.08, 0.25, 34.48], [4.41, 2.63, 34.17], [2.88, 2.33, 33.78], [5.94, 2.33, 33.78], [2.56, 0.66, 33.63], [6.26, 0.66, 33.64], [6.26, 3.04, 32.25], [2.56, 3.04, 32.25], [5.95, 4.71, 32.11], [2.88, 4.71, 32.1], [4.41, 0.25, 31.71], [0.08, 2.63, 31.4], [7.21, 2.33, 31.01], [1.61, 2.33, 31.01], [6.89, 0.66, 30.87], [1.93, 0.66, 30.87], [1.93, 3.05, 29.51], [6.94, 3.04, 29.48], [1.6, 4.72, 29.34], [7.2, 4.72, 29.33], [0.05, 0.19, 28.96], [4.47, 2.56, 28.86], [2.98, 2.38, 28.37], [5.96, 2.31, 28.3], [2.43, 0.75, 27.96], [6.22, 0.63, 28.08], [6.23, 3.05, 26.77], [2.59, 3.03, 26.84], [5.94, 4.73, 26.53], [2.81, 4.7, 26.54], [4.43, 0.03, 26.06], [0.02, 2.15, 26.97], [7.4, 2.13, 25.95], [1.5, 1.78, 26.49], [6.97, 0.67, 25.32], [1.83, 0.64, 25.34], [6.2, 7.79, 43.32], [2.62, 7.79, 43.33], [5.82, 9.31, 43.01], [3.01, 9.3, 43.01], [4.41, 5.19, 43.48], [0.08, 7.2, 42.46], [7.16, 7.11, 42.14], [1.67, 7.11, 42.14], [6.69, 5.46, 41.92], [2.13, 5.46, 41.92], [1.9, 7.81, 40.55], [6.93, 7.81, 40.54], [1.63, 9.49, 40.43], [7.2, 9.49, 40.43], [0.08, 5.09, 40.19], [4.41, 7.39, 39.71], [2.86, 7.1, 39.32], [5.96, 7.1, 39.32], [2.54, 5.43, 39.16], [6.29, 5.43, 39.16], [6.26, 7.81, 37.78], [2.56, 7.81, 37.78], [5.95, 9.48, 37.64], [2.88, 9.48, 37.64], [4.41, 5.02, 37.25], [0.08, 7.4, 36.94], [7.21, 7.1, 36.54], [1.61, 7.1, 36.54], [6.89, 5.43, 36.4], [1.93, 5.43, 36.4], [1.93, 7.81, 35.01], [6.89, 7.81, 35.01], [1.61, 9.48, 34.87], [7.21, 9.48, 34.87], [0.08, 5.02, 34.48], [4.41, 7.4, 34.17], [2.88, 7.1, 33.78], [5.94, 7.1, 33.78], [2.56, 5.43, 33.63], [6.26, 5.43, 33.64], [6.26, 7.81, 32.25], [2.56, 7.81, 32.25], [5.95, 9.48, 32.11], [2.88, 9.48, 32.1], [4.41, 5.02, 31.71], [0.08, 7.4, 31.4], [7.21, 7.1, 31.01], [1.61, 7.1, 31.01], [6.89, 5.43, 30.87], [1.93, 5.43, 30.87], [1.98, 7.83, 29.47], [6.84, 7.8, 29.48], [1.59, 9.48, 29.33], [7.17, 9.47, 29.33], [0.07, 5.04, 28.95], [4.41, 7.47, 28.42], [2.86, 7.07, 28.19], [5.97, 7.09, 28.18], [2.54, 5.42, 28.11], [6.26, 5.42, 28.11], [6.45, 7.81, 26.67], [2.39, 7.76, 26.66], [6.03, 9.46, 26.48], [2.86, 9.37, 26.4], [4.37, 5.06, 26.3], [0.06, 7.47, 25.16], [7.17, 6.95, 25.38], [1.59, 6.92, 25.38], [6.83, 5.36, 25.27], [1.88, 5.31, 25.29]], "relaxed_positions_A": [[8.66, 9.34, 6.92], [2.17, 5.94, 8.15], [0.0, 4.18, 8.89], [2.16, 8.95, 8.66], [2.17, 2.34, 9.21], [8.67, 8.63, 10.65], [8.67, 4.7, 11.65], [2.17, 1.47, 13.26], [0.0, 9.12, 13.51], [2.17, 4.35, 13.51], [2.17, 7.22, 13.75], [0.0, 4.19, 15.41], [0.0, 9.49, 16.37], [2.17, 6.45, 18.03], [0.0, 4.56, 18.27], [2.17, 9.33, 18.27], [2.17, 2.67, 18.52], [0.02, 8.83, 20.13], [0.04, 5.18, 21.25], [1.96, 1.74, 21.94], [0.05, 0.2, 23.59], [2.25, 4.49, 22.98], [2.43, 7.68, 23.3], [8.55, 3.11, 24.23], [4.33, 9.34, 6.92], [6.5, 5.94, 8.15], [4.33, 4.18, 8.89], [6.5, 8.95, 8.66], [6.5, 2.34, 9.21], [4.33, 8.63, 10.65], [4.33, 4.7, 11.65], [6.5, 1.47, 13.26], [4.33, 9.12, 13.51], [6.5, 4.35, 13.51], [6.5, 7.22, 13.75], [4.33, 4.19, 15.41], [4.33, 9.49, 16.37], [6.5, 6.45, 18.03], [4.33, 4.56, 18.27], [6.5, 9.33, 18.27], [6.5, 2.67, 18.52], [4.32, 8.93, 20.21], [4.3, 5.21, 21.11], [6.7, 1.7, 21.86], [4.37, 0.56, 22.89], [6.43, 4.56, 22.9], [6.35, 7.72, 23.29], [4.38, 3.04, 24.13], [6.2, 3.02, 43.34], [2.62, 3.02, 43.34], [5.82, 4.54, 43.03], [3.01, 4.53, 43.03], [4.41, 0.41, 43.49], [0.08, 2.42, 42.48], [7.16, 2.34, 42.15], [1.67, 2.34, 42.16], [6.69, 0.69, 41.93], [2.13, 0.69, 41.93], [1.9, 3.04, 40.56], [6.93, 3.04, 40.55], [1.63, 4.71, 40.44], [7.2, 4.71, 40.44], [0.08, 0.32, 40.2], [4.41, 2.62, 39.72], [2.86, 2.33, 39.33], [5.96, 2.33, 39.33], [2.54, 0.66, 39.17], [6.29, 0.66, 39.17], [6.26, 3.04, 37.79], [2.56, 3.04, 37.79], [5.95, 4.71, 37.65], [2.88, 4.71, 37.65], [4.41, 0.25, 37.26], [0.08, 2.63, 36.95], [7.21, 2.32, 36.56], [1.61, 2.33, 36.56], [6.89, 0.66, 36.41], [1.93, 0.66, 36.42], [1.93, 3.04, 35.03], [6.89, 3.04, 35.03], [1.61, 4.71, 34.89], [7.21, 4.71, 34.88], [0.08, 0.25, 34.49], [4.41, 2.63, 34.18], [2.88, 2.32, 33.79], [5.94, 2.33, 33.79], [2.56, 0.66, 33.65], [6.26, 0.66, 33.65], [6.26, 3.04, 32.26], [2.56, 3.04, 32.26], [5.95, 4.71, 32.12], [2.88, 4.71, 32.12], [4.41, 0.25, 31.72], [0.08, 2.63, 31.42], [7.21, 2.32, 31.02], [1.61, 2.33, 31.02], [6.89, 0.66, 30.88], [1.93, 0.66, 30.88], [1.93, 3.05, 29.52], [6.93, 3.04, 29.5], [1.6, 4.72, 29.35], [7.2, 4.72, 29.34], [0.05, 0.19, 28.97], [4.46, 2.56, 28.86], [2.97, 2.37, 28.36], [5.96, 2.31, 28.3], [2.44, 0.74, 27.98], [6.22, 0.63, 28.09], [6.23, 3.05, 26.78], [2.59, 3.03, 26.84], [5.94, 4.73, 26.54], [2.81, 4.7, 26.54], [4.43, 0.02, 26.07], [0.02, 2.15, 26.97], [7.4, 2.13, 25.95], [1.5, 1.8, 26.45], [6.98, 0.67, 25.32], [1.83, 0.63, 25.34], [6.2, 7.79, 43.34], [2.62, 7.79, 43.34], [5.82, 9.31, 43.03], [3.01, 9.3, 43.03], [4.41, 5.19, 43.49], [0.08, 7.2, 42.48], [7.16, 7.11, 42.15], [1.67, 7.11, 42.16], [6.69, 5.46, 41.93], [2.13, 5.46, 41.93], [1.9, 7.81, 40.56], [6.93, 7.81, 40.55], [1.63, 9.48, 40.44], [7.2, 9.49, 40.44], [0.08, 5.09, 40.2], [4.41, 7.39, 39.72], [2.86, 7.1, 39.33], [5.96, 7.1, 39.33], [2.54, 5.43, 39.17], [6.29, 5.43, 39.17], [6.26, 7.81, 37.79], [2.56, 7.81, 37.79], [5.95, 9.48, 37.65], [2.88, 9.48, 37.65], [4.41, 5.02, 37.26], [0.08, 7.4, 36.95], [7.21, 7.1, 36.56], [1.61, 7.1, 36.56], [6.89, 5.43, 36.41], [1.93, 5.43, 36.42], [1.93, 7.81, 35.03], [6.89, 7.81, 35.03], [1.61, 9.48, 34.89], [7.21, 9.48, 34.88], [0.08, 5.02, 34.49], [4.41, 7.4, 34.18], [2.88, 7.1, 33.79], [5.94, 7.1, 33.79], [2.56, 5.43, 33.65], [6.26, 5.43, 33.65], [6.26, 7.81, 32.26], [2.56, 7.81, 32.26], [5.95, 9.48, 32.12], [2.88, 9.48, 32.12], [4.41, 5.02, 31.72], [0.08, 7.4, 31.42], [7.21, 7.1, 31.02], [1.61, 7.1, 31.02], [6.89, 5.43, 30.88], [1.93, 5.43, 30.88], [1.98, 7.83, 29.48], [6.85, 7.8, 29.49], [1.59, 9.48, 29.34], [7.17, 9.47, 29.34], [0.07, 5.04, 28.96], [4.41, 7.47, 28.44], [2.86, 7.07, 28.19], [5.96, 7.09, 28.19], [2.54, 5.42, 28.12], [6.25, 5.42, 28.11], [6.45, 7.8, 26.68], [2.39, 7.76, 26.66], [6.03, 9.46, 26.49], [2.86, 9.38, 26.41], [4.37, 5.07, 26.3], [0.06, 7.47, 25.16], [7.17, 6.95, 25.38], [1.59, 6.92, 25.38], [6.83, 5.36, 25.26], [1.88, 5.31, 25.29]], "largest_force_eV_per_A": 0.046}, "notes_on_the_results": {"warnings": ["The joined cell has rearranged, moving an atom of Br in CaBr₂ by 1.8 Å, and another search could end elsewhere."]}, "run_times": ["structure search with the learned potential PET-MAD and D3 (188 atoms): 778 s on 16 vCPUs (AMD EPYC).", "r²SCAN+rVV10 potentials and edges of a bulk crystal in our DFT code, 2 runs (6 to 10 atoms): 4 to 12 s each on 16 vCPUs (AMD EPYC).", "HSE06 band edges of a bulk crystal in our DFT code, 2 runs (6 to 10 atoms): 7 s each on 16 vCPUs (AMD EPYC).", "r²SCAN+rVV10 relaxation of a slab in our DFT code, 5 runs (48 to 188 atoms): 39 to 246 s each on 16 vCPUs (Intel Xeon).", "r²SCAN+rVV10 single point of a slab in our DFT code, 5 runs (48 to 188 atoms): 24 to 307 s each on 16 vCPUs (AMD EPYC, Intel Xeon)."]}